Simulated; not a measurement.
{"formula": "GeNb2O6", "space_group": "R3m", "property": "Bader charges", "method": {"name": "r²SCAN, with Bader's analysis of the density", "program": "our DFT code", "known_error": "In our tests on over 100 crystals, our DFT code's and VASP's mean charges of an element differed by 0.01 e in the median, and by about 0.3 e at most, in perchlorates, where our DFT code's match a calculation with all the electrons."}, "notes": ["Sites are numbered by element in the order of the structure's list, and are given only where an element's atoms differ by 0.05 e or more.", "A Bader charge is not an oxidation state: in a salt it's usually smaller, and in an alloy it also counts how the atoms share the space.", "Our own script averages the atoms' charges, and gives any maximum of the density on a bond between two like atoms of a non-metal or metalloid to those atoms.", "The remaining notes are on the crystal's structure and ground state.", "The gap in r²SCAN is typically 20 to 30% too narrow, by our tests."], "caution": "The crystal's structure or ground state is in some doubt; see the notes after the results.", "structure": {"cell": {"a": 10.513, "c": 11.497}, "sites": [["Ge", "3a", 0, 0, 0], ["Ge", "3a", 0, 0, 0.2375], ["Ge", "3a", 0, 0, 0.5761], ["Nb", "18c", 0.0156, 0.3389, 0.1217], ["O", "9b", 0.0839, 0.9161, 0.1143], ["O", "9b", 0.155, 0.845, 0.7712], ["O", "9b", 0.1826, 0.8174, 0.4978], ["O", "9b", 0.2366, 0.7634, 0.1602], ["O", "18c", 0.0503, 0.3803, 0.9675]], "relaxed_in": "r²SCAN", "starting_structure": "a guess, made by putting other elements into another crystal's structure, and relaxing or resizing it with learned potentials"}, "values": {"mean_charges_e": {"Ge": 1.39, "Nb": 2.87, "O": -1.19}, "charges_of_unlike_sites_e": {"O1": -1.31, "O2": -1.14, "O3": -1.14, "O4": -1.28, "O5": -1.13}, "mean_basin_volumes_Å3": {"Ge": 20.0, "Nb": 9.2, "O": 14.0}}, "ground_state": {"method": "r²SCAN", "program": "our DFT code", "energy_above_hull_meV_per_atom": 75, "magnetic_order": "none"}, "notes_on_the_results": {"notes": ["The remaining notes are on the crystal's structure and ground state.", "Another structure of this formula, one built by analogy with a form of SnNb₂O₆, in space group Cc, lies 57 meV per atom below the crystal."]}, "run_times": {"this_property": ["Our DFT code, r²SCAN single point with Bader charges (27 atoms, 112 k-points): 44 s on 4 vCPUs (AMD EPYC)."]}}